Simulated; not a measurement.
{"series": "On Co(0001) with an adatom, one Co atom takes one acac after another", "what_changes": "their number", "about": "These values are gathered from the members' own records, and the series may have further members that aren't given here. A pair of members is compared in the methods that have both. The methods disagree on it if two put it in opposite orders, each by more than any stated margin, and it's otherwise too close to tell if one is within that margin. Signs are counted likewise. A percentage is null where the mean size is within the margin. Agreement between methods doesn't show that they're right.", "quantities": [{"quantity": "the energy to take up the last ligand from its acid, in eV", "methods_and_checks": ["A model of a step in thermal atomic layer etching. Materials and reagents are varied systematically, so this pair needn't be a known or workable etch. Each value is the energy of its equation's right side less the left, so a large positive one is a very unfavourable step. What isn't in square brackets is a gas. Each gas is the one written molecule, though some would condense or form dimers, as those of Al and Ga do strongly. Plane-wave PAW DFT, with no zero-point terms. Learned potentials proposed the structures, r²SCAN+rVV10 converged them, and any other method is a single point on those. RPBE has no dispersion term, so can put a state that dispersion binds, as it does a large adsorbed molecule, far too high. This sort of step hasn't been checked against measurements on surfaces."], "members": [{"member": "1", "note": "[surface] + Hacac → [Co with 1 acac] + 0.5 H₂. acac is acetylacetonate. By a learned potential, the surface with 1 acac on its Co atom is metastable by about 0.7 eV.", "r²SCAN+rVV10": -1.94, "rev-vdW-DF2": -1.34, "RPBE": -0.54}, {"member": "2", "note": "[Co with 1 acac] + Hacac → [Co with 2 acac] + 0.5 H₂. A ligand's carbon atoms bond to the terrace. The surface has reduced one acac or more, by their Bader charges. acac is acetylacetonate. By a learned potential, the surface with 2 acac on its Co atom is metastable by about 0.9 eV. Its own record lists a doubt.", "r²SCAN+rVV10": -1.94, "rev-vdW-DF2": -1.35, "RPBE": 1.84}], "agreement": {"margin": 0.03, "rev-vdW-DF2 against r²SCAN+rVV10": {"on_each_member's_sign": {"agree": 2, "disagree": 0}, "on_each_pair's_order": {"agree": 0, "disagree": 0, "too_close_to_tell": 1}, "mean_difference": 0.595, "mean_absolute_difference_as_percent_of_the_mean_size": 30.7, "mean_absolute_difference_in_changes_between_members_as_percent_of_their_mean_size": null}, "RPBE against r²SCAN+rVV10": {"on_each_member's_sign": {"agree": 1, "disagree": 1}, "on_each_pair's_order": {"agree": 0, "disagree": 0, "too_close_to_tell": 1}, "mean_difference": 2.59, "mean_absolute_difference_as_percent_of_the_mean_size": 133.5, "mean_absolute_difference_in_changes_between_members_as_percent_of_their_mean_size": null}}}, {"quantity": "the energy for the atom to leave with its ligands, in eV", "methods_and_checks": ["A model of a step in thermal atomic layer etching. Materials and reagents are varied systematically, so this pair needn't be a known or workable etch. Each value is the energy of its equation's right side less the left, so a large positive one is a very unfavourable step. What isn't in square brackets is a gas. Each gas is the one written molecule, though some would condense or form dimers, as those of Al and Ga do strongly. Plane-wave PAW DFT, with no zero-point terms. Learned potentials proposed the structures, r²SCAN+rVV10 converged them, and any other method is a single point on those. RPBE has no dispersion term, so can put a state that dispersion binds, as it does a large adsorbed molecule, far too high. This sort of step hasn't been checked against measurements on surfaces."], "members": [{"member": "2", "note": "[Co with 2 acac] → [flat surface] + Co(acac)₂. A ligand's carbon atoms bond to the terrace. The surface has reduced one acac or more, by their Bader charges. In r²SCAN+rVV10 another spin of Co(acac)₂ lies within 0.3 eV, which the other methods didn't calculate and may prefer. By a learned potential, the surface with 2 acac on its Co atom is metastable by about 0.9 eV. Its own record lists a doubt.", "r²SCAN+rVV10": 3.36, "rev-vdW-DF2": 2.76, "RPBE": -1.31}]}, {"quantity": "the energy of the whole removal from this site, in eV", "methods_and_checks": ["A model of a step in thermal atomic layer etching. Materials and reagents are varied systematically, so this pair needn't be a known or workable etch. Each value is the energy of its equation's right side less the left, so a large positive one is a very unfavourable step. What isn't in square brackets is a gas. Each gas is the one written molecule, though some would condense or form dimers, as those of Al and Ga do strongly. Plane-wave PAW DFT, with no zero-point terms. Learned potentials proposed the structures, r²SCAN+rVV10 converged them, and any other method is a single point on those. RPBE has no dispersion term, so can put a state that dispersion binds, as it does a large adsorbed molecule, far too high. This sort of step hasn't been checked against measurements on surfaces."], "members": [{"member": "2", "note": "[surface] + 2 Hacac → [flat surface] + Co(acac)₂ + H₂. In r²SCAN+rVV10 another spin of Co(acac)₂ lies within 0.3 eV, which the other methods didn't calculate and may prefer. Its own record lists a doubt.", "r²SCAN+rVV10": -0.52, "rev-vdW-DF2": 0.07, "RPBE": 0.0}]}, {"quantity": "the energy of the whole removal from the bulk crystal, in eV", "methods_and_checks": ["A model of a step in thermal atomic layer etching. Materials and reagents are varied systematically, so this pair needn't be a known or workable etch. Each value is the energy of its equation's right side less the left, so a large positive one is a very unfavourable step. What isn't in square brackets is a gas. Each gas is the one written molecule, though some would condense or form dimers, as those of Al and Ga do strongly. Plane-wave PAW DFT, with no zero-point terms. Learned potentials proposed the structures, r²SCAN+rVV10 converged them, and any other method is a single point on those. RPBE has no dispersion term, so can put a state that dispersion binds, as it does a large adsorbed molecule, far too high. This sort of step hasn't been checked against measurements on surfaces."], "members": [{"member": "2", "note": "[Co's share of the crystal] + 2 Hacac → Co(acac)₂ + H₂. In r²SCAN+rVV10 another spin of Co(acac)₂ lies within 0.3 eV, which the other methods didn't calculate and may prefer. Its own record lists a doubt.", "r²SCAN+rVV10": 0.33, "rev-vdW-DF2": 1.15, "RPBE": 0.84}]}]}